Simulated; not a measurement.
{"formula": "AlSe", "space_group": "P6_3mc", "property": "phonon spectrum", "method": {"name": "harmonic phonons by finite displacements in r²SCAN+rVV10", "program": "The DFT code for the forces and phonopy 4.13 for the interpolation, with our own scripts for the force constants and sums", "known_error": "In our tests of r²SCAN on insulators without moments, the highest optical frequency at Γ, without any longitudinal shift, was typically 1.3% from the measured one (91 crystals) and the entropy at 298 K 1.2% (62), with nine in ten within about 6 and 4%, but one soft polar mode was 30% too low."}, "notes": ["The force constants are from frozen waves at 4 distinct wavevectors, on a superlattice that is at least 7 Å across.", "The LO–TO splitting is from Born charges and ε∞ found by perturbation theory with r²SCAN.", "The sums over the modes are given whether or not the crystal survives to each temperature, and leave out anharmonicity and thermal expansion.", "An instability between the calculated wavevectors could be missed, as could a weak one to a uniform strain.", "The Debye temperature is that of a Debye spectrum with the same mean frequency, and can lie far from the usual one, which rests on the sound waves.", "The dispersion's lines are in the reciprocal axes of the conventional cell, and run from Γ up to the wave that doubles the primitive cell. A point with * is interpolated, which is least sure for the lowest branches, and can make a real mode imaginary. At ζ = 0 the longitudinal modes have their shift for that direction. On a superlattice under 10 Å across, a low mode with * can be off by half or more, as one was in our test of HfVGe.", "The remaining notes are on the crystal's structure and ground state.", "The gap in r²SCAN+rVV10 is typically 20 to 30% too narrow, by our tests."], "caution": "Some of these results are doubtful; see the notes after them.", "values": {"has_imaginary_modes": null, "highest_frequency_cm-1": 461, "optical_frequencies_at_gamma_cm-1": [14, 14, 14, 14, 20, 20, 28, 29, 41, 63, 63, 64, 64, 64, 64, 66, 66, 129, 132, 132, 135, 298, 298, 298, 298, 298, 298, 298, 298, 301, 301, 301, 301, 301, 301, 301, 301, 321, 334, 334, 334, 461, 461, 461, 461], "frequencies_at_zone_boundary_cm-1": {"A": [8, 8, 8, 8, 15, 15, 19, 19, 19, 19, 38, 38, 63, 63, 63, 63, 65, 65, 65, 65, 130, 130, 134, 134, 298, 298, 298, 298, 298, 298, 298, 298, 301, 301, 301, 301, 301, 301, 301, 301, 334, 334, 334, 334, 461, 461, 461, 461], "M": [73, 75, 76, 78, 80, 81, 81, 83, 98, 99, 99, 101, 109, 110, 110, 111, 136, 136, 137, 138, 177, 177, 178, 178, 268, 268, 268, 268, 288, 288, 288, 289, 289, 290, 290, 290, 339, 340, 340, 342, 365, 368, 369, 371, 432, 433, 433, 433], "L": [74, 74, 77, 77, 80, 80, 82, 82, 98, 98, 101, 101, 110, 110, 111, 111, 136, 136, 137, 137, 177, 177, 178, 178, 268, 268, 268, 268, 288, 288, 289, 289, 290, 290, 290, 290, 340, 340, 341, 341, 366, 366, 371, 371, 433, 433, 433, 433]}, "dispersion_cm-1": {"(ζ, 0, 0)": {"ζ = 0": [0, 0, 0, 14, 14, 14, 14, 21, 21, 28, 29, 41, 63, 63, 64, 64, 64, 64, 66, 66, 129, 132, 132, 135, 298, 298, 298, 298, 298, 298, 298, 301, 301, 301, 301, 301, 301, 301, 301, 321, 333, 333, 334, 350, 461, 461, 461, 461], "ζ = 1/4*": [50, 55, 55, 56, 58, 58, 60, 60, 84, 88, 88, 88, 89, 89, 91, 92, 127, 130, 130, 133, 143, 144, 145, 145, 291, 291, 291, 292, 293, 293, 293, 294, 295, 296, 296, 297, 335, 337, 337, 339, 344, 344, 345, 346, 445, 446, 446, 446], "ζ = 1/2": [73, 75, 76, 78, 80, 81, 81, 83, 98, 99, 99, 101, 109, 110, 110, 111, 136, 136, 137, 138, 177, 177, 178, 178, 268, 268, 268, 268, 288, 288, 288, 289, 289, 290, 290, 290, 339, 340, 340, 342, 365, 368, 369, 371, 432, 433, 433, 433]}, "(ζ, ζ, 0)": {"ζ = 0": [0, 0, 0, 14, 14, 14, 14, 21, 21, 28, 29, 41, 63, 63, 64, 64, 64, 64, 66, 66, 129, 132, 132, 135, 298, 298, 298, 298, 298, 298, 298, 301, 301, 301, 301, 301, 301, 301, 301, 321, 333, 333, 334, 350, 461, 461, 461, 461], "ζ = 1/3*": [35, 35, 35, 36, 92, 93, 93, 93, 111, 111, 111, 111, 134, 134, 134, 134, 159, 159, 160, 160, 161, 161, 162, 162, 265, 265, 265, 265, 314, 314, 314, 314, 320, 320, 320, 320, 327, 327, 329, 329, 333, 333, 333, 333, 428, 428, 428, 428], "ζ = 1/2": [73, 75, 76, 78, 80, 81, 81, 83, 98, 99, 99, 101, 109, 110, 110, 111, 136, 136, 137, 138, 177, 177, 178, 178, 268, 268, 268, 268, 288, 288, 288, 289, 289, 290, 290, 290, 339, 340, 340, 342, 365, 368, 369, 371, 432, 433, 433, 433]}, "(0, 0, ζ)": {"ζ = 0": [0, 0, 0, 14, 14, 14, 14, 21, 21, 28, 29, 41, 63, 63, 64, 64, 64, 64, 66, 66, 129, 132, 132, 135, 298, 298, 298, 298, 298, 298, 298, 298, 301, 301, 301, 301, 301, 301, 301, 301, 333, 333, 334, 334, 461, 461, 461, 461], "ζ = 1/4*": [4, 4, 8, 11, 11, 17, 17, 20, 20, 22, 34, 41, 63, 63, 64, 64, 65, 65, 65, 65, 129, 131, 133, 135, 298, 298, 298, 298, 298, 298, 298, 298, 301, 301, 301, 301, 301, 301, 301, 301, 333, 333, 334, 334, 461, 461, 461, 461], "ζ = 1/2": [8, 8, 8, 8, 15, 15, 19, 19, 19, 19, 38, 38, 63, 63, 63, 63, 65, 65, 65, 65, 130, 130, 134, 134, 298, 298, 298, 298, 298, 298, 298, 298, 301, 301, 301, 301, 301, 301, 301, 301, 334, 334, 334, 334, 461, 461, 461, 461]}}, "density_of_states": {"bin_width_cm-1": 25, "percent_of_modes": [0, 4, 10, 12, 9, 9, 6, 0, 0, 0, 5, 13, 8, 12, 4, 0, 0, 7, 1]}, "mean_frequency_cm-1": 218, "mean_frequency_by_element_cm-1": {"Al": 291, "Se": 144}, "debye_temperature_of_the_mean_frequency_K": 418, "widest_gap_cm-1": 87, "branch_groups": [{"branches": 24, "range_cm-1": [0, 178], "kinetic_energy_percent": {"Se": 81, "Al": 19}}, {"branches": 20, "range_cm-1": [265, 371], "kinetic_energy_percent": {"Al": 78, "Se": 22}}, {"branches": 4, "range_cm-1": [428, 461], "kinetic_energy_percent": {"Al": 94}}], "zero_point_energy_meV_per_atom": 40.5, "vibrational_free_energy_meV_per_atom": {"50 K": 40, "100 K": 36, "200 K": 19, "298 K": -8, "600 K": -131, "1000 K": -353}, "vibrational_entropy_J_per_K_mol_atoms": {"50 K": 3.8, "100 K": 10.5, "200 K": 21.9, "298 K": 30.3, "600 K": 46.7, "1000 K": 59.2}, "isochoric_heat_capacity_J_per_K_mol_atoms": {"50 K": 6.7, "100 K": 12.9, "200 K": 19.8, "298 K": 22.3, "600 K": 24.2, "1000 K": 24.7}, "isochoric_specific_heat_at_298_K_J_per_g_K": 0.42, "mean_on_site_force_constant_N_per_m": {"Al": 154, "Se": 134}, "rms_displacement_along_one_axis_at_298_K_Å": null, "rms_displacement_along_one_axis_at_0_K_Å": null, "rms_displacement_by_axis_at_298_K_Å": null}, "structure": {"cell": {"a": 3.746, "c": 32.928}, "sites": [["Al", "2a", 0, 0, 0], ["Al", "2a", 0, 0, 0.0783], ["Al", "2b", "1/3", "2/3", 0.2503], ["Al", "2b", "1/3", "2/3", 0.3286], ["Se", "2a", 0, 0, 0.2155], ["Se", "2a", 0, 0, 0.3634], ["Se", "2b", "1/3", "2/3", 0.1131], ["Se", "2b", "1/3", "2/3", 0.9652]], "relaxed_in": "r²SCAN+rVV10", "starting_structure": "a guess, made by putting other elements into another crystal's structure, and relaxing or resizing it with learned potentials"}, "ground_state": {"method": "r²SCAN+rVV10", "program": "dft", "energy_above_hull_meV_per_atom": 11, "magnetic_order": "none"}, "notes_on_the_results": {"notes": ["The mode of 8 cm⁻¹ at A is within the calculation's noise of zero, and so might be imaginary.", "The optical frequencies at Γ are without the shift of the longitudinal modes, which takes none above the highest.", "The zone's boundary is listed only where a wave doubles the cell. The softest mode there has 75% of its kinetic energy on Se and 25% on Al, and moves the atoms mostly perpendicular to c.", "A mode at Γ or on the zone's boundary is too soft, beside the calculation's noise, to be sure of its frequency or that it's real, so the displacements are unsettled and may be far off, and the sums at 50 to 200 K are less sure than the rest.", "The remaining notes are on the crystal's structure and ground state.", "The crystal's relaxation moved far from the starting structure."]}, "run_times": {"this_property": ["r²SCAN+rVV10 single point, 57 runs: from 25 s (16 atoms, 200 k-points) to 1.7 min (32 atoms, 100 k-points) on 16 vCPUs (Intel Xeon), summing to 62 min.", "r²SCAN DFPT permittivity and Born charges with their ground state (16 atoms, 49 k-points, further k-points of its own for the field's response): 58 s on 16 vCPUs (Intel Xeon).", "phonopy, phonon spectrum and thermal properties from given force constants (16 atoms): 4 s on 4 vCPUs (Intel Xeon).", "phonopy, phonon density of states from given force constants (16 atoms): 2 s on 4 vCPUs (Intel Xeon).", "phonopy, phonon dispersion from given force constants (16 atoms): 2 s on 4 vCPUs (Intel Xeon).", "Together these used 17 vCPU-hours."]}}